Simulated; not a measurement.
{"material": "R-3m KBiS₂(10-14) on I-42d SiO₂(100)", "family": "junctions of semiconductors and insulators", "design": {"substrate": "SiO2 I-42d", "film": "KBiS2", "fit": 1}, "method": "One abrupt interface between two stoichiometric slabs in vacuum, at 0 K, with the film strained to the substrate. Indices are on the axes of each space group's standard setting. Each crystal was relaxed beforehand in r²SCAN+rVV10 in VASP. The learned potential PET-MAD ranked its faces and endings, and with D3 chose the arrangement, and but for magnetic metals and some other magnets set the film's thinning and inner displacements and each slab's far face, which DFT holds as they are. r²SCAN+rVV10 in our DFT code (PAW, 480 eV, dipole correction) relaxed up to 6 Å on each side of the interface, and the same atoms of each slab alone, for up to three pairs of endings. The values are those of the pair with the highest work of separation less the cost of its two cuts, which is the potential's less what the bare slabs gain in DFT. That pair's bare substrate is then looked up in a table, made once beforehand, of the slabs that this library's calculations relaxed for the same cut of that face. The lowest in the same cell and on the same k-mesh is taken, unless one on another mesh, or in a smaller cell that tiles this one, is clearly lower. Any with more paired anions is passed over. The table's slab is run as it stands, in this cell and on this k-mesh, and here it's 1.06 J/m² lower than the search's own. So the work of separation, the substrate's bare levels and the dipole are that slab's. The bare film is the search's own, and may not be its lowest. The film is then joined to that slab again, as it is wherever under 0.5 J/m² of work is left. On that build the new cell ends within 0.05 J/m² of the first, so the first is reported, with none of its values from that build. The field that carries the joined cell's band edges to the interface is still fitted with the search's own slab. Band edges are those of the unstrained bulk crystals in HSE06, plus any spin–orbit shift, lined up by the atoms' potentials in each slab's middle, and followed to the interface along any field there. The spin–orbit shifts of KBiS₂ are HSE06's own, on that build. They're how far the whole zone's edges move, against the mean potential, when the coupling is turned on.", "check_against_measurements": {"summary": "The valence offsets were compared with published measurements on 103 pairs, whatever face was measured, and the conduction offsets on 40, many of them derived from measured gaps. They were 0.91 and 0.93 eV off (root mean square). Half of the valence offsets were within 0.38 eV, but 19 missed by over 1 eV, and the worst by 3.9 eV. Sorted afterwards, those with a face that is said to be made neutral by a partly filled plane, or with a warning of a field, did no better than predicting no change, and those with a gap of over 6 eV were about 1.2 eV off. The work and the dipole are unchecked. About a fifth of the library was added after this comparison: most of its magnets, ordered alloys and semimetals, every crystal of over 24 atoms, and those with Pr, Nd or a noble gas.", "properties": {"valence offset": {"bar": "missed, with a mean error in a change of 0.92 eV, against a bar of 0.35 and 1.76 for predicting no change", "least_change_taken_as_resolved": "0.95 eV"}, "conduction offset": {"bar": "missed, with a mean error in a change of 0.70 eV, against a bar of 0.35 and 1.42 for predicting no change", "least_change_taken_as_resolved": "0.95 eV"}}}, "known_limit": "Our DFT code often warns that a k-mesh, which is shifted off Γ, lacks the crystal's symmetry. For 107 bulk crystals with that warning, the HSE06 gaps were within 0.1 eV of VASP's. Its effect on the slabs is untested.", "warnings": ["Nothing tests how far the two crystals would react in time, or whether this interface could be grown. Other faces, endings or oxygen contents can give very different values."], "caution": "Some of these results are doubtful; see the notes after them.", "substrate": {"formula": "SiO2", "space_group": "I-42d", "lattice_lengths_A": [4.886, 4.886, 7.298], "face": "(100)", "cells_in_the_ending": 1, "outer_planes_before_relaxing": "O, O at 0.7 Å, Si₂ at 1.2 Å, O at 1.7 Å (the cut goes through a plane of O₂, and leaves it partly filled, with O)", "on_the_relaxed_bare_face": "each element's outermost atom lies at a depth of 0.0 Å for O and 1.2 Å for Si", "hse06_gap_eV": 7.83, "r2scan_rvv10_gap_without_spin_orbit_coupling_eV": 6.53, "spin_orbit_coupling_included": false, "bare_ionisation_energy_eV": 9.82, "bare_electron_affinity_eV": 1.99}, "film": {"formula": "KBiS2", "space_group": "R-3m", "lattice_lengths_A": [4.108, 4.108, 22.064], "face": "(10-14)", "cells_in_the_ending": 1, "outer_planes_before_relaxing": "KBiS₂, KBiS₂ at 3.1 Å", "on_the_relaxed_bare_face": "each element's outermost atom lies at a depth of 0.0 Å for K, 0.1 Å for S and 0.3 Å for Bi", "note": "The lattice lengths are the unstrained crystal's, and the bare levels the strained film's.", "hse06_gap_eV": 1.55, "r2scan_rvv10_gap_without_spin_orbit_coupling_eV": 1.78, "spin_orbit_coupling_included": true, "bare_ionisation_energy_eV": 5.07, "bare_electron_affinity_eV": 3.52}, "fit": "3 cells of KBiS₂(10-14) on 3 of SiO₂(100), with [20-2-1] along [011], in 107.0 Å² and 228 atoms; the film is strained by +2.3% and −3.0% in the plane and +0.3% along its normal", "values": {"valence_offset_eV": 3.8, "conduction_offset_eV": -2.48, "work_of_separation_J_per_m2": 0.19, "shortest_distance_across_A": 2.09, "interface_dipole_eV": -0.95, "alignment": "straddling (type I), with the lower conduction edge in KBiS₂ and the higher valence edge in KBiS₂"}, "standard_errors": {"valence_offset_eV": 0.46, "conduction_offset_eV": 0.46, "shortest_distance_across_A": 0.37, "interface_dipole_eV": 0.46}, "definitions": {"valence_offset_eV": "The film's valence edge less the substrate's.", "conduction_offset_eV": "The film's conduction edge less the substrate's.", "work_of_separation_J_per_m2": "The energy to part the interface into two relaxed slabs, with the film still strained.", "shortest_distance_across_A": "The shortest distance between an atom of the substrate and one of the film.", "interface_dipole_eV": "How far joining raises the film's levels against the substrate's, from where a common vacuum level puts them.", "standard_errors": "Rough allowances for tied endings or joined cells, a field in a slab, charge in r²SCAN's bands or a semimetal's gap on the k-mesh. They aren't statistical, and leave out the method's own error."}, "search": ["the learned potential PET-MAD, with D3's dispersion, relaxed 32 placings, and has a work of separation of 1.29 J/m² for this one, against its own bare slabs", "SiO₂ ends, before relaxing and in one cell of its face, in O, O at 0.7 Å, Si₂ at 1.2 Å, O at 1.7 Å (the cut goes through a plane of O₂, and leaves it partly filled, with O)", "KBiS₂ ends, before relaxing and in one cell of its face, in KBiS₂, KBiS₂ at 3.1 Å"], "other_endings": [], "bonding": "shortest distance across 2.09 Å (S–Si, the film's atom first); contacts within 1.17 times their covalent radii and 0.7 Å of both atoms' shortest: S–Si 1.9 per nm² at 2.09–2.13 Å, Bi–O 1.9 per nm² at 2.17–2.28 Å, K–O 2.8 per nm² at 2.44–2.74 Å", "structure": {"cell_A": [[4.886, 7.298, 0.0], [-9.771, 7.298, 0.0], [0.0, 0.0, 53.76]], "symbols": "O O Si Si O O O O Si Si O O O O Si Si O O O O Si Si O O O O Si Si O O O O Si Si O O O O Si Si O O O O Si Si O O O O Si Si O O O O Si Si O O O O Si Si O O O O Si Si O O O O Si Si O O O O Si Si O O O O Si Si O O O O Si Si O O O O Si Si O O O O Si Si O O O O Si Si O O O O Si Si O O O O Si Si O O O O Si Si O O O O Si Si O O O O Si Si O O S K Bi S S K Bi S S K Bi S S K Bi S S K Bi S S K Bi S S K Bi S S K Bi S S K Bi S S K Bi S S K Bi S S K Bi S S K Bi S S K Bi S S K Bi S S K Bi S S K Bi S S K Bi S S K Bi S S K Bi S S K Bi S", "substrate_atoms": 144, "positions_from_the_learned_potential_A": [[-0.8, 8.05, 6.99], [-3.82, 10.04, 7.66], [-5.05, 8.93, 8.05], [-2.72, 10.58, 8.63], [-1.26, 10.05, 8.78], [-3.02, 11.89, 9.45], [-4.34, 8.31, 9.43], [-6.03, 6.36, 10.1], [-7.28, 5.53, 10.66], [-4.84, 7.34, 10.61], [-8.48, 6.47, 11.15], [-0.53, 8.21, 11.85], [-1.92, 11.85, 11.85], [-3.66, 10.03, 12.55], [-0.0, 9.12, 13.08], [-2.44, 10.95, 13.08], [-1.22, 10.03, 13.61], [-2.97, 11.86, 14.3], [-4.36, 8.21, 14.3], [-6.11, 6.39, 14.99], [-2.44, 12.77, 15.52], [-4.89, 7.3, 15.52], [-3.66, 13.68, 16.05], [-0.53, 8.21, 16.74], [-1.92, 11.86, 16.74], [-3.66, 10.03, 17.44], [-0.0, 9.12, 17.96], [-2.44, 10.95, 17.96], [-1.22, 10.03, 18.49], [-2.97, 11.86, 19.19], [-4.36, 8.21, 19.19], [-6.11, 6.39, 19.88], [-2.44, 12.77, 20.41], [-4.89, 7.3, 20.41], [-8.55, 6.39, 20.97], [-0.46, 8.25, 21.67], [-1.91, 11.88, 21.63], [-3.84, 10.25, 22.44], [-0.06, 9.26, 22.87], [-2.54, 11.08, 22.84], [-1.36, 10.13, 23.38], [-3.08, 12.33, 23.93], [-4.31, 8.39, 24.21], [-5.79, 6.35, 24.7], [-6.93, 5.41, 25.38], [-4.62, 7.28, 25.35], [-8.22, 6.39, 25.83], [-1.63, 11.49, 26.18], [-5.68, 8.05, 6.99], [1.07, 2.74, 7.66], [-0.17, 1.63, 8.05], [2.17, 3.28, 8.63], [-6.15, 10.05, 8.78], [1.86, 4.59, 9.45], [0.54, 1.02, 9.43], [3.74, 6.36, 10.1], [2.49, 5.53, 10.66], [-9.73, 7.34, 10.61], [1.29, 6.47, 11.15], [-5.41, 8.21, 11.85], [2.97, 4.55, 11.85], [1.22, 2.74, 12.55], [-4.89, 9.12, 13.08], [-7.33, 10.95, 13.08], [-6.11, 10.03, 13.61], [1.92, 4.56, 14.3], [0.53, 0.91, 14.3], [3.66, 6.39, 14.99], [2.44, 5.47, 15.52], [0.0, 0.0, 15.52], [1.22, 6.39, 16.05], [-5.41, 8.21, 16.74], [2.97, 4.56, 16.74], [1.22, 2.74, 17.44], [-4.89, 9.12, 17.96], [-7.33, 10.95, 17.96], [-6.11, 10.03, 18.49], [1.92, 4.56, 19.19], [0.53, 0.91, 19.19], [3.66, 6.39, 19.88], [2.44, 5.47, 20.41], [0.0, 0.0, 20.41], [1.22, 6.38, 20.94], [-5.33, 8.19, 21.69], [2.93, 4.46, 21.57], [1.16, 2.57, 22.35], [-4.94, 9.15, 22.93], [2.35, 3.57, 22.79], [-6.24, 9.96, 23.4], [1.78, 4.57, 23.91], [-9.25, 7.75, 23.83], [-5.71, 12.96, 24.66], [2.53, 5.23, 25.19], [-4.28, 13.58, 24.5], [1.71, 6.6, 25.48], [2.64, 4.14, 26.32], [-0.8, 0.76, 6.99], [1.07, 10.04, 7.66], [-0.17, 8.93, 8.05], [-2.72, 3.28, 8.63], [-1.26, 2.75, 8.78], [-3.02, 4.59, 9.45], [0.54, 8.31, 9.43], [-1.14, 6.36, 10.1], [-2.4, 5.53, 10.66], [0.04, 7.34, 10.61], [-3.59, 6.47, 11.15], [-0.53, 0.91, 11.85], [-1.92, 4.55, 11.85], [1.22, 10.03, 12.55], [-0.0, 1.82, 13.08], [-2.44, 3.65, 13.08], [-1.22, 2.74, 13.61], [-2.97, 4.56, 14.3], [0.53, 8.21, 14.3], [-1.22, 6.39, 14.99], [-2.44, 5.47, 15.52], [-0.0, 7.3, 15.52], [-3.66, 6.39, 16.05], [-0.53, 0.91, 16.74], [-1.92, 4.56, 16.74], [1.22, 10.03, 17.44], [-0.0, 1.82, 17.96], [-2.44, 3.65, 17.96], [-1.22, 2.74, 18.49], [-2.97, 4.56, 19.19], [0.53, 8.21, 19.19], [-1.22, 6.39, 19.88], [-2.44, 5.47, 20.41], [-0.0, 7.3, 20.41], [-3.67, 6.37, 20.94], [-0.66, 0.88, 21.57], [-1.87, 4.54, 21.62], [-3.75, 2.93, 22.37], [-0.05, 1.64, 22.83], [-2.38, 3.64, 22.87], [-1.26, 2.55, 23.42], [-2.7, 4.56, 24.15], [0.56, 8.54, 24.18], [-0.88, 6.45, 24.61], [-2.04, 5.52, 25.28], [0.27, 7.38, 25.28], [-3.27, 6.51, 25.74], [-1.39, 4.66, 26.45], [-3.07, 12.97, 46.65], [-5.99, 12.1, 46.77], [-8.49, 8.33, 46.47], [-5.66, 8.89, 46.41], [-8.47, 8.43, 43.86], [-3.25, 12.45, 43.59], [-5.65, 8.91, 43.73], [-6.16, 11.66, 43.51], [-5.73, 8.81, 40.76], [-8.65, 7.99, 40.61], [-6.21, 11.63, 40.61], [-3.44, 12.03, 40.46], [-6.28, 11.63, 37.76], [-5.95, 8.38, 37.61], [-3.51, 12.02, 37.61], [-8.88, 7.55, 37.46], [-3.57, 12.02, 34.76], [-6.5, 11.2, 34.61], [-8.94, 7.55, 34.61], [-6.17, 7.94, 34.46], [-8.94, 7.5, 31.8], [-3.8, 11.61, 31.58], [-6.27, 8.02, 31.81], [-6.7, 10.64, 31.56], [-5.48, 8.02, 27.17], [-0.62, 11.22, 28.38], [-3.28, 8.55, 28.51], [-3.85, 11.07, 28.55], [3.45, 8.1, 46.65], [0.52, 7.23, 46.77], [-1.97, 3.47, 46.47], [0.85, 4.02, 46.41], [-1.96, 3.56, 43.86], [3.27, 7.59, 43.59], [0.87, 4.04, 43.73], [0.35, 6.8, 43.51], [0.79, 3.94, 40.76], [-2.14, 3.12, 40.61], [0.3, 6.77, 40.61], [3.08, 7.16, 40.46], [0.24, 6.77, 37.76], [0.56, 3.51, 37.61], [3.01, 7.16, 37.61], [-2.36, 2.69, 37.46], [2.94, 7.16, 34.76], [0.01, 6.34, 34.61], [-2.43, 2.69, 34.61], [0.34, 3.08, 34.46], [-2.5, 2.7, 31.8], [2.75, 6.78, 31.6], [0.28, 3.1, 31.5], [-0.16, 5.83, 31.37], [0.22, 2.84, 28.79], [-8.7, 7.02, 28.44], [-6.61, 11.13, 28.39], [2.93, 6.28, 28.68], [0.19, 10.54, 46.65], [-2.74, 9.66, 46.77], [-5.23, 5.9, 46.47], [-2.4, 6.45, 46.41], [-5.21, 5.99, 43.86], [0.01, 10.02, 43.59], [-2.39, 6.48, 43.73], [-2.91, 9.23, 43.51], [-2.47, 6.38, 40.76], [-5.4, 5.55, 40.61], [-2.95, 9.2, 40.61], [-0.18, 9.59, 40.46], [-3.02, 9.2, 37.76], [-2.69, 5.95, 37.61], [-0.25, 9.59, 37.61], [-5.62, 5.12, 37.46], [-0.32, 9.59, 34.76], [-3.24, 8.77, 34.61], [-5.69, 5.12, 34.61], [-2.91, 5.51, 34.46], [-5.72, 5.01, 31.79], [-0.47, 9.07, 31.64], [-2.95, 5.46, 31.55], [-3.46, 8.37, 31.21], [-2.98, 5.46, 28.9], [-2.06, 2.05, 26.54], [-0.44, 5.4, 28.36], [-0.28, 8.18, 27.14]], "relaxed_positions_A": [[-0.8, 8.05, 6.99], [-3.82, 10.04, 7.66], [-5.05, 8.93, 8.05], [-2.72, 10.58, 8.63], [-1.26, 10.05, 8.78], [-3.02, 11.89, 9.45], [-4.34, 8.31, 9.43], [-6.03, 6.36, 10.1], [-7.28, 5.53, 10.66], [-4.84, 7.34, 10.61], [-8.48, 6.47, 11.15], [-0.53, 8.21, 11.85], [-1.92, 11.85, 11.85], [-3.66, 10.03, 12.55], [0.0, 9.12, 13.08], [-2.44, 10.95, 13.08], [-1.22, 10.03, 13.61], [-2.97, 11.86, 14.3], [-4.36, 8.21, 14.3], [-6.11, 6.39, 14.99], [-2.44, 12.77, 15.52], [-4.89, 7.3, 15.52], [-3.66, 13.68, 16.05], [-0.53, 8.21, 16.74], [-1.92, 11.86, 16.74], [-3.66, 10.03, 17.44], [0.0, 9.12, 17.96], [-2.44, 10.95, 17.96], [-1.22, 10.03, 18.49], [-2.97, 11.86, 19.19], [-4.36, 8.21, 19.19], [-6.11, 6.39, 19.88], [-2.44, 12.77, 20.41], [-4.89, 7.3, 20.41], [-8.55, 6.39, 20.96], [-0.47, 8.26, 21.65], [-1.91, 11.87, 21.61], [-3.85, 10.25, 22.43], [-0.06, 9.27, 22.87], [-2.55, 11.08, 22.85], [-1.37, 10.12, 23.37], [-3.08, 12.34, 23.91], [-4.3, 8.4, 24.21], [-5.81, 6.38, 24.65], [-6.93, 5.44, 25.36], [-4.64, 7.28, 25.35], [-8.23, 6.39, 25.82], [-1.58, 11.52, 26.14], [-5.68, 8.05, 6.99], [1.07, 2.74, 7.66], [-0.17, 1.63, 8.05], [2.17, 3.28, 8.63], [-6.15, 10.05, 8.78], [1.86, 4.59, 9.45], [0.54, 1.02, 9.43], [3.74, 6.36, 10.1], [2.49, 5.53, 10.66], [-9.73, 7.34, 10.61], [1.29, 6.47, 11.15], [-5.41, 8.21, 11.85], [2.97, 4.55, 11.85], [1.22, 2.74, 12.55], [-4.89, 9.12, 13.08], [-7.33, 10.95, 13.08], [-6.11, 10.03, 13.61], [1.92, 4.56, 14.3], [0.53, 0.91, 14.3], [3.66, 6.39, 14.99], [2.44, 5.47, 15.52], [0.0, 0.0, 15.52], [1.22, 6.39, 16.05], [-5.41, 8.21, 16.74], [2.97, 4.56, 16.74], [1.22, 2.74, 17.44], [-4.89, 9.12, 17.96], [-7.33, 10.95, 17.96], [-6.11, 10.03, 18.49], [1.92, 4.56, 19.19], [0.53, 0.91, 19.19], [3.66, 6.39, 19.88], [2.44, 5.47, 20.41], [0.0, 0.0, 20.41], [1.22, 6.38, 20.94], [-5.33, 8.2, 21.68], [2.94, 4.45, 21.56], [1.16, 2.58, 22.32], [-4.94, 9.15, 22.93], [2.34, 3.57, 22.79], [-6.25, 9.95, 23.39], [1.77, 4.58, 23.89], [-9.25, 7.76, 23.82], [-5.73, 12.97, 24.62], [2.52, 5.23, 25.18], [-4.29, 13.59, 24.5], [1.68, 6.6, 25.47], [2.65, 4.14, 26.3], [-0.8, 0.76, 6.99], [1.07, 10.04, 7.66], [-0.17, 8.93, 8.05], [-2.72, 3.28, 8.63], [-1.26, 2.75, 8.78], [-3.02, 4.59, 9.45], [0.54, 8.31, 9.43], [-1.14, 6.36, 10.1], [-2.4, 5.53, 10.66], [0.04, 7.34, 10.61], [-3.59, 6.47, 11.15], [-0.53, 0.91, 11.85], [-1.92, 4.55, 11.85], [1.22, 10.03, 12.55], [0.0, 1.82, 13.08], [-2.44, 3.65, 13.08], [-1.22, 2.74, 13.61], [-2.97, 4.56, 14.3], [0.53, 8.21, 14.3], [-1.22, 6.39, 14.99], [-2.44, 5.47, 15.52], [0.0, 7.3, 15.52], [-3.66, 6.39, 16.05], [-0.53, 0.91, 16.74], [-1.92, 4.56, 16.74], [1.22, 10.03, 17.44], [0.0, 1.82, 17.96], [-2.44, 3.65, 17.96], [-1.22, 2.74, 18.49], [-2.97, 4.56, 19.19], [0.53, 8.21, 19.19], [-1.22, 6.39, 19.88], [-2.44, 5.47, 20.41], [0.0, 7.3, 20.41], [-3.67, 6.37, 20.93], [-0.66, 0.88, 21.56], [-1.87, 4.53, 21.61], [-3.75, 2.94, 22.34], [-0.05, 1.65, 22.83], [-2.39, 3.65, 22.86], [-1.27, 2.56, 23.39], [-2.71, 4.58, 24.12], [0.57, 8.53, 24.15], [-0.89, 6.46, 24.59], [-2.04, 5.53, 25.27], [0.26, 7.39, 25.28], [-3.28, 6.5, 25.72], [-1.4, 4.65, 26.43], [-3.07, 12.98, 46.61], [-6.0, 12.11, 46.74], [-8.49, 8.35, 46.44], [-5.66, 8.9, 46.38], [-8.48, 8.44, 43.82], [-3.25, 12.47, 43.56], [-5.65, 8.92, 43.7], [-6.17, 11.67, 43.48], [-5.73, 8.82, 40.73], [-8.66, 8.0, 40.58], [-6.21, 11.65, 40.58], [-3.44, 12.04, 40.43], [-6.28, 11.65, 37.73], [-5.95, 8.39, 37.58], [-3.51, 12.04, 37.58], [-8.88, 7.57, 37.43], [-3.58, 12.04, 34.73], [-6.51, 11.22, 34.58], [-8.95, 7.56, 34.58], [-6.18, 7.96, 34.43], [-8.92, 7.51, 31.75], [-3.79, 11.61, 31.55], [-6.28, 8.0, 31.78], [-6.69, 10.66, 31.53], [-5.52, 7.98, 27.16], [-0.68, 11.3, 28.4], [-3.27, 8.52, 28.49], [-3.85, 11.05, 28.5], [3.44, 8.12, 46.61], [0.52, 7.24, 46.74], [-1.98, 3.48, 46.44], [0.85, 4.03, 46.38], [-1.96, 3.57, 43.82], [3.26, 7.6, 43.56], [0.86, 4.06, 43.7], [0.35, 6.81, 43.48], [0.78, 3.96, 40.73], [-2.14, 3.13, 40.58], [0.3, 6.78, 40.58], [3.07, 7.17, 40.43], [0.23, 6.78, 37.73], [0.56, 3.53, 37.58], [3.0, 7.17, 37.58], [-2.37, 2.7, 37.43], [2.94, 7.17, 34.73], [0.01, 6.35, 34.58], [-2.43, 2.7, 34.58], [0.34, 3.09, 34.43], [-2.49, 2.71, 31.75], [2.76, 6.77, 31.58], [0.3, 3.11, 31.52], [-0.15, 5.83, 31.31], [0.27, 2.85, 28.79], [-8.68, 7.03, 28.44], [-6.6, 11.15, 28.39], [2.96, 6.3, 28.64], [0.19, 10.55, 46.61], [-2.74, 9.68, 46.74], [-5.23, 5.91, 46.44], [-2.41, 6.47, 46.38], [-5.22, 6.01, 43.82], [0.01, 10.03, 43.56], [-2.39, 6.49, 43.7], [-2.91, 9.24, 43.48], [-2.47, 6.39, 40.73], [-5.4, 5.57, 40.58], [-2.96, 9.21, 40.58], [-0.19, 9.61, 40.43], [-3.03, 9.21, 37.73], [-2.7, 5.96, 37.58], [-0.25, 9.6, 37.58], [-5.62, 5.13, 37.43], [-0.32, 9.6, 34.73], [-3.25, 8.78, 34.58], [-5.69, 5.13, 34.58], [-2.92, 5.52, 34.43], [-5.72, 5.05, 31.73], [-0.46, 9.08, 31.61], [-2.95, 5.43, 31.54], [-3.45, 8.38, 31.14], [-2.97, 5.44, 28.88], [-2.14, 2.09, 26.88], [-0.42, 5.38, 28.36], [-0.3, 8.21, 27.11]], "largest_force_eV_per_A": 0.04}, "notes_on_the_results": {"warnings": ["Alone, the slab of SiO₂ has states deep in its gap, as a face that isn't fully reconstructed does. Its bare levels, the dipole and the work may therefore be far from a real surface's, and so may the line-up where the crystals hardly bond.", "The joined cell has rearranged, moving an atom of Si in SiO₂ by 1.4 Å and an atom of K in KBiS₂ by 1.8 Å, and another search could end elsewhere.", "Alone, the slab of SiO₂ has rearranged, moving an atom of O by 2.1 Å. Its bare levels are that slab's, and the work is measured against it.", "The two joined cells are within 0.1 J/m² of each other, so either may form. The standard errors allow half of the differences between their values.", "The comparison with measurements had each search's own bare slabs and joined cell, so it doesn't test a work that is found this way.", "The comparison with measurements had no search of the whole zone, and took every spin–orbit shift from r²SCAN, so it doesn't test how the edges of KBiS₂ are found here."]}, "run_times": ["structure search with the learned potential PET-MAD and D3 (228 atoms): 678 s on 16 vCPUs (Intel Xeon).", "r²SCAN+rVV10 potentials and edges of a bulk crystal in our DFT code, 2 runs (4 to 6 atoms): 5 to 6 s each on 16 vCPUs (AMD EPYC).", "HSE06 band edges of a bulk crystal in our DFT code, 2 runs (4 to 6 atoms): 7 to 8 s each on 16 vCPUs (AMD EPYC).", "r²SCAN+rVV10 relaxation of a slab in our DFT code, 3 runs (84 to 228 atoms): 96 to 1,346 s each on 16 vCPUs (Intel Xeon).", "r²SCAN+rVV10 single point of a slab in our DFT code, 3 runs (84 to 228 atoms): 82 to 310 s each on 16 vCPUs (Intel Xeon).", "r²SCAN+rVV10 single point of the table's slab in our DFT code (144 atoms): 62 s on 16 vCPUs (AMD EPYC).", "r²SCAN+rVV10 single point of a slab in our DFT code, 2 runs (228 atoms): 371 to 439 s each on 32 vCPUs (Intel Xeon).", "r²SCAN+rVV10 single point of a slab in our DFT code, 2 runs (84 to 144 atoms): 49 to 197 s each on 16 vCPUs (AMD EPYC, Intel Xeon).", "potentials and band edges of a bulk crystal in our DFT code, in r²SCAN+rVV10, 2 runs (4 to 6 atoms): 4 to 9 s each on 16 vCPUs (AMD EPYC).", "search of a film's placings with the learned potential PET-MAD and D3 (228 atoms): 149 s on 16 vCPUs (AMD EPYC).", "r²SCAN+rVV10 relaxation of a slab in our DFT code (228 atoms): 273 s on 32 vCPUs (Intel Xeon).", "HSE06 band edges of SiO₂, at listed points and over the zone, in our DFT code (6 atoms): 9 s on 16 vCPUs (AMD EPYC).", "HSE06 band edges of KBiS₂, at listed points and over the zone, in our DFT code (4 atoms): 15 s on 16 vCPUs (AMD EPYC).", "HSE06 band edges of KBiS₂ over the zone, without and with spin–orbit coupling, each started from r²SCAN, in our DFT code (4 atoms): 42 s on 16 vCPUs (Intel Xeon)."]}